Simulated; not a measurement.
{"series": "Thermal ALD on Mo(110) with SiH(CH3)3", "what_changes": "the metal's precursor", "about": "These values are gathered from the members' own records, and the series may have further members that aren't given here. A pair of members is compared in the methods that have both. The methods disagree on it if two put it in opposite orders, each by more than any stated margin, and it's otherwise too close to tell if one is within that margin. Signs are counted likewise. A percentage is null where the mean size is within the margin. Agreement between methods doesn't show that they're right.", "quantities": [{"quantity": "the lowest temperature at which the film grows, limited or not, in K", "methods_and_checks": ["Our own mean-field simulations of thermal ALD on one face of the film, every 25 °C from 50 to 650 °C, with rate constants from plane-wave DFT: rev-vdW-DF2's structures and vibrations, and each functional's single points. Doses are 10 Pa of the precursor for 2 s and 100 Pa of each co-reactant for 10 s. optB88-vdW is close kin to rev-vdW-DF2, and RPBE has no dispersion, which can give a molecule a false barrier to landing. The model has only the film's own surface and buries free carbon only where a quantity says so, so it can miss the decomposition that ends a real window. It assumes that by-products never return, so that an uphill cycle can run, that a dose of Si or B limits itself, and that just one layer of a compound film can react in a cycle, and mixes freely. It also assumes that H and a co-reactant's own species don't crowd the precursor's, though in DFT's layers they do. Many windows rest on that, so a note gives rev-vdW-DF2's value with shared crowding where it differs. Each cycle has its own list of steps, whose choice can change a carbon-bearing precursor's growth hundreds of times, and decide whether there is any. A full layer can jam, since a step's products need their whole size in it, which can give a false lack of growth. Growth can be very sensitive to those sizes: making one residue 7% smaller cut one cycle's a hundredfold, and giving fragments that differ only in H their own sizes, in place of one, moved some onsets by over 200 K, in several functionals alike. Growth counts as the film's where it's near its composition, the precursor doesn't go on depositing with its residues, and no one foreign solid stays favoured, with over one atom a nm² of its foreign elements on the face, through all the doses (in unlimited growth, the precursor's) of the last cycle, or of most of the last ones where they swing. One usually is after some dose, so a real film may be impure. Growth doesn't count as self-limited where a longer dose of the precursor, or of a co-reactant with Al or Zn, was found to raise the deposit steeply, to several layers. All four functionals put every checked deposition from a halide, a carbonyl or RuO4 too far uphill, by about half of its enthalpy's mean size, so a lack of growth, or etching, may be false even where they agree. This model missed our pass mark against published processes (70% of each outcome right, and temperatures within 50 K, better than guessing their median and 75% in order). So did an earlier version, whose cases guided its changes. It ran at its own doses, on flat faces, and is fitted to no case, but wasn't built blind to any. Growth counted, self-limited or not, at any temperature that the paper tried, unless one foreign solid stayed favoured. The figures are rev-vdW-DF2's. Its new cases are too few for a pass. Of 6 processes that grew the metal, it grew it in 3, but all of those are just old cases with one more dose. In 6 that grew an oxide or a nitride, it grew no metal, but nothing else either. For 7 precursors, its temperatures of decomposition were a mean 219 K from the published ones (42% of the absolute temperature; +162 K with its sign), or 120 K (23%; +40 K) if their carbon can become graphite, against 85 K for guessing their median. Many of the published ones are only upper bounds, and one is disputed. On the old cases, which are no test of the changes, it grew the metal in 19 of the 24 that did (RPBE in 4, and rev-vdW-DF2 in 2 if every adsorbate crowds every other), and wrongly in 3 of the 11 that didn't. It was off by 78 K (16%; +58 K) in 18 lowest reported temperatures of growth, against 47 K for guessing, and by 267 K (50%; +255 K) in 8 of decomposition, or 126 K (24%; +37 K) with graphite, against 86 K. Temperatures outside 50 to 650 °C count as those ends, and without graphite 9 of the 15 precursors didn't decompose below 650 °C. Most of the processes that grew the metal burn the ligands of Ru, Rh or Ir, and none confirms the model's growth from a chloride, or of a silicide or an aluminide. The model also missed our pass mark on published processes for Co, Cu, Ni, Pt, W and four nitrides, with no silicide or aluminide among them. They were listed beforehand, but the model was then changed after runs on closely related cycles, and a few weren't calculated. In rev-vdW-DF2 it grew the metal in 13 of 15 that did (7 if every adsorbate crowds every other, and 4 in RPBE), though two of those were only a Cu precursor's own decomposition. The count stayed at 13 until more of nitrogen's steps were added, which made it 14, but that came after these results had been seen, so the gain is no test. It grew the metal in just 2 of 12 more that had been set aside as poorer tests. It grew a conducting nitride in 2 of 10 that did, and only from 450 °C. Of 28 that gave an oxide, another nitride or nothing, it wrongly grew the conductor in 11 (4 with that crowding), and nothing in 14. With O₂ or O₃ as the only co-reactant, all 12 processes of Co, Cu, Ni and W really gave oxides, but it gave the metal in 7. It was off by a mean 122 K (23% of the absolute temperature; +89 K with its sign) in 11 lowest reported temperatures of growth, most of all on the nitrides, against 79 K for guessing their median. In 11 temperatures of decomposition, many only bounds and none on Cu or Ni, it was off by 264 K (51%; +264 K), or 135 K (26%; +84 K) with graphite, against 66 K. Those figures count as 650 °C the 2 that didn't grow below that, and the 7 that didn't decompose (1 with graphite)."], "members": [{"member": "Mo((CH3)3CN)2(N(CH3)2)2", "note": "None up to 923 K in rev-vdW-DF2, r²SCAN+rVV10, optB88-vdW and RPBE. The precursor's carbon has no sink in the model's main runs, so any that stays shuts the face, and limits the growth by assumption. A lack of deposition by the precursor alone, or a window's upper end, is therefore no sign that it's stable. In the other limit, if its carbon can also become graphite with no barrier, which may be too easy, the precursor alone first goes on depositing at 550 °C in rev-vdW-DF2. Only bare C atoms and chains become graphite, so any other fragments can jam the face, and delay that by over 100 K. Near or below the simulated amounts of C*, DFT's layers rebuild the face or react, so their saturation is unsure, and a real face may go on reacting."}, {"member": "Mo((CH3)3CN)2Cl2", "note": "None up to 923 K in rev-vdW-DF2, r²SCAN+rVV10, optB88-vdW and RPBE. The precursor's carbon has no sink in the model's main runs, so any that stays shuts the face, and limits the growth by assumption. A lack of deposition by the precursor alone, or a window's upper end, is therefore no sign that it's stable. In the other limit, if its carbon can also become graphite with no barrier, which may be too easy, the precursor alone first goes on depositing at 625 °C in rev-vdW-DF2. Only bare C atoms and chains become graphite, so any other fragments can jam the face, and delay that by over 100 K. Near or below the simulated amounts of C*, DFT's layers rebuild the face or react, so their saturation is unsure, and a real face may go on reacting."}, {"member": "Mo(N(CH3)2)4", "note": "None up to 923 K in rev-vdW-DF2, r²SCAN+rVV10, optB88-vdW and RPBE. The precursor's carbon has no sink in the model's main runs, so any that stays shuts the face, and limits the growth by assumption. A lack of deposition by the precursor alone, or a window's upper end, is therefore no sign that it's stable. In the other limit, if its carbon can also become graphite with no barrier, which may be too easy, the precursor alone first goes on depositing at 525 °C in rev-vdW-DF2. Only bare C atoms and chains become graphite, so any other fragments can jam the face, and delay that by over 100 K. Near or below the simulated amounts of C*, DFT's layers rebuild the face or react, so their saturation is unsure, and a real face may go on reacting."}, {"member": "Mo(acac)3", "note": "None up to 923 K in rev-vdW-DF2, r²SCAN+rVV10, optB88-vdW and RPBE. As the precursor lands, a ligand already lets go of much of its hold on the metal, so its binding includes that, and its first barriers aren't those of the whole molecule. Whether a search finds such a form is partly chance, and can make similar precursors' binding differ by over 2 eV. The precursor's carbon has no sink in the model's main runs, so any that stays shuts the face, and limits the growth by assumption. A lack of deposition by the precursor alone, or a window's upper end, is therefore no sign that it's stable. In the other limit, if its carbon can also become graphite with no barrier, which may be too easy, the precursor alone first goes on depositing at 625 °C in rev-vdW-DF2. Only bare C atoms and chains become graphite, so any other fragments can jam the face, and delay that by over 100 K."}, {"member": "MoBr4", "note": "None up to 923 K in rev-vdW-DF2, r²SCAN+rVV10, optB88-vdW and RPBE. With shared crowding, 723 K. Near or below the simulated amounts of C*, DFT's layers rebuild the face or react, so their saturation is unsure, and a real face may go on reacting."}, {"member": "MoCl4", "note": "None up to 923 K in rev-vdW-DF2, r²SCAN+rVV10, optB88-vdW and RPBE. Near or below the simulated amounts of C*, DFT's layers rebuild the face or react, so their saturation is unsure, and a real face may go on reacting."}, {"member": "MoCl5", "note": "None up to 923 K in rev-vdW-DF2, r²SCAN+rVV10, optB88-vdW and RPBE. MoCl4 leaves as fast as its vapour pressure in the model allows at 50 °C in optB88-vdW. That rate is an upper bound, and the pressure can be several powers of ten off, so any etching, onset or end of growth there is unsure. Near or below the simulated amounts of C*, DFT's layers rebuild the face or react, so their saturation is unsure, and a real face may go on reacting."}, {"member": "MoCp2Cl2", "note": "None up to 923 K in rev-vdW-DF2, r²SCAN+rVV10, optB88-vdW and RPBE. As the precursor lands, a ligand already lets go of much of its hold on the metal, so its binding includes that, and its first barriers aren't those of the whole molecule. Whether a search finds such a form is partly chance, and can make similar precursors' binding differ by over 2 eV. The precursor's carbon has no sink in the model's main runs, so any that stays shuts the face, and limits the growth by assumption. A lack of deposition by the precursor alone, or a window's upper end, is therefore no sign that it's stable. In the other limit, if its carbon can also become graphite with no barrier, which may be too easy, the precursor alone first goes on depositing at 400 °C in rev-vdW-DF2. Only bare C atoms and chains become graphite, so any other fragments can jam the face, and delay that by over 100 K."}, {"member": "MoF5", "note": "None up to 923 K in rev-vdW-DF2, r²SCAN+rVV10, optB88-vdW and RPBE. The cycles already deposit from 323 K in r²SCAN+rVV10 (solid C), and only the favouring of that solid keeps this from counting. How much of it would form wasn't calculated. MoF4 leaves as fast as its vapour pressure in the model allows at 100 °C in rev-vdW-DF2; 175 to 225 °C in r²SCAN+rVV10; 150 to 175 °C in optB88-vdW. That rate is an upper bound, and the pressure can be several powers of ten off, so any etching, onset or end of growth there is unsure."}, {"member": "MoF6", "note": "None up to 923 K in rev-vdW-DF2, r²SCAN+rVV10, optB88-vdW and RPBE. The cycles already deposit from 323 K in r²SCAN+rVV10 (solid C), and only the favouring of that solid keeps this from counting. How much of it would form wasn't calculated. MoF5 leaves as fast as its vapour pressure in the model allows at 50 °C in r²SCAN+rVV10. That rate is an upper bound, and the pressure can be several powers of ten off, so any etching, onset or end of growth there is unsure."}, {"member": "MoI4", "note": "None up to 923 K in rev-vdW-DF2, r²SCAN+rVV10 and optB88-vdW. With shared crowding, 523 K. MoI3 leaves as fast as its vapour pressure in the model allows at 400 to 425 °C in rev-vdW-DF2; 425 to 525 °C in r²SCAN+rVV10; 425 to 450 °C in optB88-vdW. That rate is an upper bound, and the pressure can be several powers of ten off, so any etching, onset or end of growth there is unsure. In rev-vdW-DF2 MoI4's dose is over 10,000 times its vapour pressure at 50 to 75 °C, so it would probably just condense there. The model doesn't let it, so any growth there may be false. Near or below the simulated amounts of C*, DFT's layers rebuild the face or react, so their saturation is unsure, and a real face may go on reacting.", "RPBE": 448.0}, {"member": "MoO2(acac)2", "note": "None up to 923 K in rev-vdW-DF2, r²SCAN+rVV10, optB88-vdW and RPBE. The precursor's carbon has no sink in the model's main runs, so any that stays shuts the face, and limits the growth by assumption. A lack of deposition by the precursor alone, or a window's upper end, is therefore no sign that it's stable. In the other limit, if its carbon can also become graphite with no barrier, which may be too easy, the precursor alone first goes on depositing at 625 °C in rev-vdW-DF2. Only bare C atoms and chains become graphite, so any other fragments can jam the face, and delay that by over 100 K. Near or below the simulated amounts of C*, DFT's layers rebuild the face or react, so their saturation is unsure, and a real face may go on reacting."}, {"member": "MoO2Br2", "note": "None up to 923 K in r²SCAN+rVV10 and RPBE. With shared crowding, none. The cycles already deposit from 698 K in rev-vdW-DF2 (solid C), 873 K in optB88-vdW (solid SiO2) and 698 K in RPBE (solid C), and only the favouring of that solid keeps this from counting. How much of it would form wasn't calculated. SiO leaves as fast as its vapour pressure in the model allows at 550 to 650 °C in rev-vdW-DF2; 550 to 650 °C in optB88-vdW; 425 °C in RPBE. That rate is an upper bound, and the pressure can be several powers of ten off, so any etching, onset or end of growth there is unsure. Near or below the simulated amounts of C* and O*, DFT's layers rebuild the face or react, so their saturation is unsure, and a real face may go on reacting.", "rev-vdW-DF2": 898.0, "optB88-vdW": 923.0}, {"member": "MoO2Cl2", "note": "None up to 923 K in r²SCAN+rVV10 and RPBE. With shared crowding, none. The cycles already deposit from 698 K in rev-vdW-DF2 (solid C), 723 K in optB88-vdW (solid SiO2) and 698 K in RPBE (solid C), and only the favouring of that solid keeps this from counting. How much of it would form wasn't calculated. MoO2Cl or SiO leaves as fast as its vapour pressure in the model allows at 550 to 650 °C in rev-vdW-DF2; 475 to 500 and 550 to 650 °C in optB88-vdW; 425 °C in RPBE. That rate is an upper bound, and the pressure can be several powers of ten off, so any etching, onset or end of growth there is unsure. Near or below the simulated amounts of C* and O*, DFT's layers rebuild the face or react, so their saturation is unsure, and a real face may go on reacting.", "rev-vdW-DF2": 873.0, "optB88-vdW": 898.0}, {"member": "MoO2F2", "note": "None up to 923 K in r²SCAN+rVV10. With shared crowding, none. The cycles already deposit from 848 K in rev-vdW-DF2 (solid SiO2) and 848 K in optB88-vdW (solid SiO2), and only the favouring of that solid keeps this from counting. How much of it would form wasn't calculated. MoO2F or SiO leaves as fast as its vapour pressure in the model allows at 475 to 625 °C in rev-vdW-DF2; 525 to 575 °C in r²SCAN+rVV10; 500 to 650 °C in optB88-vdW; 425 to 475 °C in RPBE. That rate is an upper bound, and the pressure can be several powers of ten off, so any etching, onset or end of growth there is unsure. Near or below the simulated amounts of C* and O*, DFT's layers rebuild the face or react, so their saturation is unsure, and a real face may go on reacting.", "rev-vdW-DF2": 898.0, "optB88-vdW": 898.0, "RPBE": 898.0}, {"member": "MoO2I2", "note": "None up to 923 K in rev-vdW-DF2, r²SCAN+rVV10 and optB88-vdW. The cycles already deposit from 848 K in rev-vdW-DF2 (solid SiO2), 873 K in optB88-vdW (solid SiO2) and 723 K in RPBE (solid C), and only the favouring of that solid keeps this from counting. How much of it would form wasn't calculated. SiO leaves as fast as its vapour pressure in the model allows at 550 to 650 °C in rev-vdW-DF2; 550 to 650 °C in optB88-vdW; 425 to 475 °C in RPBE. That rate is an upper bound, and the pressure can be several powers of ten off, so any etching, onset or end of growth there is unsure. In rev-vdW-DF2 MoO2I2's dose is over 10,000 times its vapour pressure at 50 to 75 °C, so it would probably just condense there. The model doesn't let it, so any growth there may be false. Near or below the simulated amounts of C* and O*, DFT's layers rebuild the face or react, so their saturation is unsure, and a real face may go on reacting.", "RPBE": 923.0}, {"member": "MoOCl3", "note": "None up to 923 K in rev-vdW-DF2, r²SCAN+rVV10, optB88-vdW and RPBE. With shared crowding, 648 K. The cycles already deposit from 748 K in r²SCAN+rVV10 (solid SiO2), and only the favouring of that solid keeps this from counting. How much of it would form wasn't calculated. MoCl3 or MoCl4 or MoOCl2 leaves as fast as its vapour pressure in the model allows at 50 to 150 and 350 to 375 °C in optB88-vdW. That rate is an upper bound, and the pressure can be several powers of ten off, so any etching, onset or end of growth there is unsure. At 350 °C in rev-vdW-DF2; 375 °C in optB88-vdW the cycles don't settle, but swing, and their mean is given. Such swings need the model's uniform layer, and may not be real. Near or below the simulated amounts of C*, DFT's layers rebuild the face or react, so their saturation is unsure, and a real face may go on reacting."}, {"member": "MoOCl4", "note": "None up to 923 K in r²SCAN+rVV10 and RPBE. With shared crowding, none. The cycles already deposit from 773 K in rev-vdW-DF2 (solid SiO2) and 798 K in optB88-vdW (solid SiO2), and only the favouring of that solid keeps this from counting. How much of it would form wasn't calculated. SiO leaves as fast as its vapour pressure in the model allows at 550 to 650 °C in rev-vdW-DF2; 550 to 650 °C in optB88-vdW. That rate is an upper bound, and the pressure can be several powers of ten off, so any etching, onset or end of growth there is unsure. Near or below the simulated amounts of C* and O*, DFT's layers rebuild the face or react, so their saturation is unsure, and a real face may go on reacting.", "rev-vdW-DF2": 873.0, "optB88-vdW": 873.0}, {"member": "MoOF4", "note": "None up to 923 K in rev-vdW-DF2, r²SCAN+rVV10, optB88-vdW and RPBE. The cycles already deposit from 698 K in r²SCAN+rVV10 (solid C), and only the favouring of that solid keeps this from counting. How much of it would form wasn't calculated. MoF5 leaves as fast as its vapour pressure in the model allows at 50 °C in r²SCAN+rVV10. That rate is an upper bound, and the pressure can be several powers of ten off, so any etching, onset or end of growth there is unsure. Near or below the simulated amounts of C*, DFT's layers rebuild the face or react, so their saturation is unsure, and a real face may go on reacting."}], "agreement": {"margin": 25.0, "all methods but RPBE": {"on_each_member's_sign": {"agree": 4, "disagree": 0}, "on_each_pair's_order": {"agree": 0, "disagree": 0, "too_close_to_tell": 6}}, "all methods": {"on_each_member's_sign": {"agree": 4, "disagree": 0}, "on_each_pair's_order": {"agree": 0, "disagree": 0, "too_close_to_tell": 6}}, "optB88-vdW against rev-vdW-DF2": {"on_each_member's_sign": {"agree": 4, "disagree": 0}, "on_each_pair's_order": {"agree": 0, "disagree": 0, "too_close_to_tell": 6}, "mean_difference": 12.5, "mean_absolute_difference_as_percent_of_the_mean_size": 1.4, "mean_absolute_difference_in_changes_between_members_as_percent_of_their_mean_size": null}}}, {"quantity": "the lowest temperature at which the precursor by itself goes on depositing its metal, or a carbide, nitride, oxide or phosphide of it, in K", "methods_and_checks": ["Our own mean-field simulations of thermal ALD on one face of the film, every 25 °C from 50 to 650 °C, with rate constants from plane-wave DFT: rev-vdW-DF2's structures and vibrations, and each functional's single points. Doses are 10 Pa of the precursor for 2 s and 100 Pa of each co-reactant for 10 s. optB88-vdW is close kin to rev-vdW-DF2, and RPBE has no dispersion, which can give a molecule a false barrier to landing. The model has only the film's own surface and buries free carbon only where a quantity says so, so it can miss the decomposition that ends a real window. It assumes that by-products never return, so that an uphill cycle can run, that a dose of Si or B limits itself, and that just one layer of a compound film can react in a cycle, and mixes freely. It also assumes that H and a co-reactant's own species don't crowd the precursor's, though in DFT's layers they do. Many windows rest on that, so a note gives rev-vdW-DF2's value with shared crowding where it differs. Each cycle has its own list of steps, whose choice can change a carbon-bearing precursor's growth hundreds of times, and decide whether there is any. A full layer can jam, since a step's products need their whole size in it, which can give a false lack of growth. Growth can be very sensitive to those sizes: making one residue 7% smaller cut one cycle's a hundredfold, and giving fragments that differ only in H their own sizes, in place of one, moved some onsets by over 200 K, in several functionals alike. Growth counts as the film's where it's near its composition, the precursor doesn't go on depositing with its residues, and no one foreign solid stays favoured, with over one atom a nm² of its foreign elements on the face, through all the doses (in unlimited growth, the precursor's) of the last cycle, or of most of the last ones where they swing. One usually is after some dose, so a real film may be impure. Growth doesn't count as self-limited where a longer dose of the precursor, or of a co-reactant with Al or Zn, was found to raise the deposit steeply, to several layers. All four functionals put every checked deposition from a halide, a carbonyl or RuO4 too far uphill, by about half of its enthalpy's mean size, so a lack of growth, or etching, may be false even where they agree. This model missed our pass mark against published processes (70% of each outcome right, and temperatures within 50 K, better than guessing their median and 75% in order). So did an earlier version, whose cases guided its changes. It ran at its own doses, on flat faces, and is fitted to no case, but wasn't built blind to any. Growth counted, self-limited or not, at any temperature that the paper tried, unless one foreign solid stayed favoured. The figures are rev-vdW-DF2's. Its new cases are too few for a pass. Of 6 processes that grew the metal, it grew it in 3, but all of those are just old cases with one more dose. In 6 that grew an oxide or a nitride, it grew no metal, but nothing else either. For 7 precursors, its temperatures of decomposition were a mean 219 K from the published ones (42% of the absolute temperature; +162 K with its sign), or 120 K (23%; +40 K) if their carbon can become graphite, against 85 K for guessing their median. Many of the published ones are only upper bounds, and one is disputed. On the old cases, which are no test of the changes, it grew the metal in 19 of the 24 that did (RPBE in 4, and rev-vdW-DF2 in 2 if every adsorbate crowds every other), and wrongly in 3 of the 11 that didn't. It was off by 78 K (16%; +58 K) in 18 lowest reported temperatures of growth, against 47 K for guessing, and by 267 K (50%; +255 K) in 8 of decomposition, or 126 K (24%; +37 K) with graphite, against 86 K. Temperatures outside 50 to 650 °C count as those ends, and without graphite 9 of the 15 precursors didn't decompose below 650 °C. Most of the processes that grew the metal burn the ligands of Ru, Rh or Ir, and none confirms the model's growth from a chloride, or of a silicide or an aluminide. The model also missed our pass mark on published processes for Co, Cu, Ni, Pt, W and four nitrides, with no silicide or aluminide among them. They were listed beforehand, but the model was then changed after runs on closely related cycles, and a few weren't calculated. In rev-vdW-DF2 it grew the metal in 13 of 15 that did (7 if every adsorbate crowds every other, and 4 in RPBE), though two of those were only a Cu precursor's own decomposition. The count stayed at 13 until more of nitrogen's steps were added, which made it 14, but that came after these results had been seen, so the gain is no test. It grew the metal in just 2 of 12 more that had been set aside as poorer tests. It grew a conducting nitride in 2 of 10 that did, and only from 450 °C. Of 28 that gave an oxide, another nitride or nothing, it wrongly grew the conductor in 11 (4 with that crowding), and nothing in 14. With O₂ or O₃ as the only co-reactant, all 12 processes of Co, Cu, Ni and W really gave oxides, but it gave the metal in 7. It was off by a mean 122 K (23% of the absolute temperature; +89 K with its sign) in 11 lowest reported temperatures of growth, most of all on the nitrides, against 79 K for guessing their median. In 11 temperatures of decomposition, many only bounds and none on Cu or Ni, it was off by 264 K (51%; +264 K), or 135 K (26%; +84 K) with graphite, against 66 K. Those figures count as 650 °C the 2 that didn't grow below that, and the 7 that didn't decompose (1 with graphite)."], "members": [{"member": "Mo((CH3)3CN)2(N(CH3)2)2", "note": "No temperature can be given in rev-vdW-DF2, r²SCAN+rVV10, optB88-vdW and RPBE. The precursor's carbon has no sink in the model's main runs, so any that stays shuts the face, and limits the growth by assumption. A lack of deposition by the precursor alone, or a window's upper end, is therefore no sign that it's stable. In the other limit, if its carbon can also become graphite with no barrier, which may be too easy, the precursor alone first goes on depositing at 550 °C in rev-vdW-DF2. Only bare C atoms and chains become graphite, so any other fragments can jam the face, and delay that by over 100 K. Near or below the simulated amounts of C*, DFT's layers rebuild the face or react, so their saturation is unsure, and a real face may go on reacting."}, {"member": "Mo((CH3)3CN)2Cl2", "note": "No temperature can be given in rev-vdW-DF2, r²SCAN+rVV10, optB88-vdW and RPBE. The precursor's carbon has no sink in the model's main runs, so any that stays shuts the face, and limits the growth by assumption. A lack of deposition by the precursor alone, or a window's upper end, is therefore no sign that it's stable. In the other limit, if its carbon can also become graphite with no barrier, which may be too easy, the precursor alone first goes on depositing at 625 °C in rev-vdW-DF2. Only bare C atoms and chains become graphite, so any other fragments can jam the face, and delay that by over 100 K. Near or below the simulated amounts of C*, DFT's layers rebuild the face or react, so their saturation is unsure, and a real face may go on reacting."}, {"member": "Mo(N(CH3)2)4", "note": "No temperature can be given in rev-vdW-DF2, r²SCAN+rVV10, optB88-vdW and RPBE. The precursor's carbon has no sink in the model's main runs, so any that stays shuts the face, and limits the growth by assumption. A lack of deposition by the precursor alone, or a window's upper end, is therefore no sign that it's stable. In the other limit, if its carbon can also become graphite with no barrier, which may be too easy, the precursor alone first goes on depositing at 525 °C in rev-vdW-DF2. Only bare C atoms and chains become graphite, so any other fragments can jam the face, and delay that by over 100 K. Near or below the simulated amounts of C*, DFT's layers rebuild the face or react, so their saturation is unsure, and a real face may go on reacting."}, {"member": "Mo(acac)3", "note": "No temperature can be given in rev-vdW-DF2, r²SCAN+rVV10, optB88-vdW and RPBE. As the precursor lands, a ligand already lets go of much of its hold on the metal, so its binding includes that, and its first barriers aren't those of the whole molecule. Whether a search finds such a form is partly chance, and can make similar precursors' binding differ by over 2 eV. The precursor's carbon has no sink in the model's main runs, so any that stays shuts the face, and limits the growth by assumption. A lack of deposition by the precursor alone, or a window's upper end, is therefore no sign that it's stable. In the other limit, if its carbon can also become graphite with no barrier, which may be too easy, the precursor alone first goes on depositing at 625 °C in rev-vdW-DF2. Only bare C atoms and chains become graphite, so any other fragments can jam the face, and delay that by over 100 K."}, {"member": "MoBr4", "note": "None up to 923 K in RPBE.", "rev-vdW-DF2": 723.0, "r²SCAN+rVV10": 823.0, "optB88-vdW": 748.0}, {"member": "MoCl4", "note": "None up to 923 K in rev-vdW-DF2, r²SCAN+rVV10, optB88-vdW and RPBE."}, {"member": "MoCl5", "note": "None up to 923 K in rev-vdW-DF2, r²SCAN+rVV10, optB88-vdW and RPBE. MoCl4 leaves as fast as its vapour pressure in the model allows at 50 °C in optB88-vdW. That rate is an upper bound, and the pressure can be several powers of ten off, so any etching, onset or end of growth there is unsure."}, {"member": "MoCp2Cl2", "note": "No temperature can be given in rev-vdW-DF2, r²SCAN+rVV10, optB88-vdW and RPBE. As the precursor lands, a ligand already lets go of much of its hold on the metal, so its binding includes that, and its first barriers aren't those of the whole molecule. Whether a search finds such a form is partly chance, and can make similar precursors' binding differ by over 2 eV. The precursor's carbon has no sink in the model's main runs, so any that stays shuts the face, and limits the growth by assumption. A lack of deposition by the precursor alone, or a window's upper end, is therefore no sign that it's stable. In the other limit, if its carbon can also become graphite with no barrier, which may be too easy, the precursor alone first goes on depositing at 400 °C in rev-vdW-DF2. Only bare C atoms and chains become graphite, so any other fragments can jam the face, and delay that by over 100 K."}, {"member": "MoF5", "note": "None up to 923 K in rev-vdW-DF2 and RPBE. MoF4 leaves as fast as its vapour pressure in the model allows at 100 °C in rev-vdW-DF2; 175 to 225 °C in r²SCAN+rVV10; 150 to 175 °C in optB88-vdW. That rate is an upper bound, and the pressure can be several powers of ten off, so any etching, onset or end of growth there is unsure.", "r²SCAN+rVV10": 448.0, "optB88-vdW": 423.0}, {"member": "MoF6", "note": "None up to 923 K in rev-vdW-DF2, r²SCAN+rVV10, optB88-vdW and RPBE."}, {"member": "MoI4", "note": "MoI3 leaves as fast as its vapour pressure in the model allows at 400 to 425 °C in rev-vdW-DF2; 425 to 525 °C in r²SCAN+rVV10; 425 to 450 °C in optB88-vdW. That rate is an upper bound, and the pressure can be several powers of ten off, so any etching, onset or end of growth there is unsure. In rev-vdW-DF2 MoI4's dose is over 10,000 times its vapour pressure at 50 to 75 °C, so it would probably just condense there. The model doesn't let it, so any growth there may be false.", "rev-vdW-DF2": 523.0, "r²SCAN+rVV10": 623.0, "optB88-vdW": 548.0, "RPBE": 448.0}, {"member": "MoO2(acac)2", "note": "No temperature can be given in rev-vdW-DF2, r²SCAN+rVV10, optB88-vdW and RPBE. The precursor's carbon has no sink in the model's main runs, so any that stays shuts the face, and limits the growth by assumption. A lack of deposition by the precursor alone, or a window's upper end, is therefore no sign that it's stable. In the other limit, if its carbon can also become graphite with no barrier, which may be too easy, the precursor alone first goes on depositing at 625 °C in rev-vdW-DF2. Only bare C atoms and chains become graphite, so any other fragments can jam the face, and delay that by over 100 K. Near or below the simulated amounts of C*, DFT's layers rebuild the face or react, so their saturation is unsure, and a real face may go on reacting."}, {"member": "MoO2Br2", "note": "None up to 923 K in rev-vdW-DF2, r²SCAN+rVV10, optB88-vdW and RPBE. Near or below the simulated amounts of O*, DFT's layers rebuild the face or react, so their saturation is unsure, and a real face may go on reacting."}, {"member": "MoO2Cl2", "note": "None up to 923 K in rev-vdW-DF2, r²SCAN+rVV10, optB88-vdW and RPBE. Near or below the simulated amounts of O*, DFT's layers rebuild the face or react, so their saturation is unsure, and a real face may go on reacting."}, {"member": "MoO2F2", "note": "None up to 923 K in rev-vdW-DF2, r²SCAN+rVV10, optB88-vdW and RPBE. Near or below the simulated amounts of O*, DFT's layers rebuild the face or react, so their saturation is unsure, and a real face may go on reacting."}, {"member": "MoO2I2", "note": "None up to 923 K in rev-vdW-DF2, r²SCAN+rVV10, optB88-vdW and RPBE. In rev-vdW-DF2 MoO2I2's dose is over 10,000 times its vapour pressure at 50 to 75 °C, so it would probably just condense there. The model doesn't let it, so any growth there may be false. Near or below the simulated amounts of O*, DFT's layers rebuild the face or react, so their saturation is unsure, and a real face may go on reacting."}, {"member": "MoOCl3", "note": "None up to 923 K in r²SCAN+rVV10, optB88-vdW and RPBE. MoCl3 or MoCl4 or MoOCl2 leaves as fast as its vapour pressure in the model allows at 50 to 150 and 350 to 375 °C in optB88-vdW. That rate is an upper bound, and the pressure can be several powers of ten off, so any etching, onset or end of growth there is unsure.", "rev-vdW-DF2": 648.0}, {"member": "MoOCl4", "note": "None up to 923 K in rev-vdW-DF2, r²SCAN+rVV10, optB88-vdW and RPBE. Near or below the simulated amounts of O*, DFT's layers rebuild the face or react, so their saturation is unsure, and a real face may go on reacting."}, {"member": "MoOF4", "note": "None up to 923 K in rev-vdW-DF2, r²SCAN+rVV10, optB88-vdW and RPBE."}], "agreement": {"margin": 25.0, "all methods but RPBE": {"on_each_member's_sign": {"agree": 3, "disagree": 0}, "on_each_pair's_order": {"agree": 3, "disagree": 0}}, "all methods": {"on_each_member's_sign": {"agree": 3, "disagree": 0}, "on_each_pair's_order": {"agree": 3, "disagree": 0}}, "r²SCAN+rVV10 against rev-vdW-DF2": {"on_each_member's_sign": {"agree": 2, "disagree": 0}, "on_each_pair's_order": {"agree": 1, "disagree": 0}, "mean_difference": 100.0, "mean_absolute_difference_as_percent_of_the_mean_size": 16.1, "mean_absolute_difference_in_changes_between_members_as_percent_of_their_mean_size": 0.0}, "optB88-vdW against rev-vdW-DF2": {"on_each_member's_sign": {"agree": 2, "disagree": 0}, "on_each_pair's_order": {"agree": 1, "disagree": 0}, "mean_difference": 25.0, "mean_absolute_difference_as_percent_of_the_mean_size": 4.0, "mean_absolute_difference_in_changes_between_members_as_percent_of_their_mean_size": 0.0}}}, {"quantity": "the lowest temperature at which one dose of the precursor by itself leaves a C atom a nm² in broken ligands, in K", "methods_and_checks": ["Our own mean-field simulations of thermal ALD on one face of the film, every 25 °C from 50 to 650 °C, with rate constants from plane-wave DFT: rev-vdW-DF2's structures and vibrations, and each functional's single points. Doses are 10 Pa of the precursor for 2 s and 100 Pa of each co-reactant for 10 s. optB88-vdW is close kin to rev-vdW-DF2, and RPBE has no dispersion, which can give a molecule a false barrier to landing. The model has only the film's own surface and buries free carbon only where a quantity says so, so it can miss the decomposition that ends a real window. It assumes that by-products never return, so that an uphill cycle can run, that a dose of Si or B limits itself, and that just one layer of a compound film can react in a cycle, and mixes freely. It also assumes that H and a co-reactant's own species don't crowd the precursor's, though in DFT's layers they do. Many windows rest on that, so a note gives rev-vdW-DF2's value with shared crowding where it differs. Each cycle has its own list of steps, whose choice can change a carbon-bearing precursor's growth hundreds of times, and decide whether there is any. A full layer can jam, since a step's products need their whole size in it, which can give a false lack of growth. Growth can be very sensitive to those sizes: making one residue 7% smaller cut one cycle's a hundredfold, and giving fragments that differ only in H their own sizes, in place of one, moved some onsets by over 200 K, in several functionals alike. Growth counts as the film's where it's near its composition, the precursor doesn't go on depositing with its residues, and no one foreign solid stays favoured, with over one atom a nm² of its foreign elements on the face, through all the doses (in unlimited growth, the precursor's) of the last cycle, or of most of the last ones where they swing. One usually is after some dose, so a real film may be impure. Growth doesn't count as self-limited where a longer dose of the precursor, or of a co-reactant with Al or Zn, was found to raise the deposit steeply, to several layers. All four functionals put every checked deposition from a halide, a carbonyl or RuO4 too far uphill, by about half of its enthalpy's mean size, so a lack of growth, or etching, may be false even where they agree. This model missed our pass mark against published processes (70% of each outcome right, and temperatures within 50 K, better than guessing their median and 75% in order). So did an earlier version, whose cases guided its changes. It ran at its own doses, on flat faces, and is fitted to no case, but wasn't built blind to any. Growth counted, self-limited or not, at any temperature that the paper tried, unless one foreign solid stayed favoured. The figures are rev-vdW-DF2's. Its new cases are too few for a pass. Of 6 processes that grew the metal, it grew it in 3, but all of those are just old cases with one more dose. In 6 that grew an oxide or a nitride, it grew no metal, but nothing else either. For 7 precursors, its temperatures of decomposition were a mean 219 K from the published ones (42% of the absolute temperature; +162 K with its sign), or 120 K (23%; +40 K) if their carbon can become graphite, against 85 K for guessing their median. Many of the published ones are only upper bounds, and one is disputed. On the old cases, which are no test of the changes, it grew the metal in 19 of the 24 that did (RPBE in 4, and rev-vdW-DF2 in 2 if every adsorbate crowds every other), and wrongly in 3 of the 11 that didn't. It was off by 78 K (16%; +58 K) in 18 lowest reported temperatures of growth, against 47 K for guessing, and by 267 K (50%; +255 K) in 8 of decomposition, or 126 K (24%; +37 K) with graphite, against 86 K. Temperatures outside 50 to 650 °C count as those ends, and without graphite 9 of the 15 precursors didn't decompose below 650 °C. Most of the processes that grew the metal burn the ligands of Ru, Rh or Ir, and none confirms the model's growth from a chloride, or of a silicide or an aluminide. The model also missed our pass mark on published processes for Co, Cu, Ni, Pt, W and four nitrides, with no silicide or aluminide among them. They were listed beforehand, but the model was then changed after runs on closely related cycles, and a few weren't calculated. In rev-vdW-DF2 it grew the metal in 13 of 15 that did (7 if every adsorbate crowds every other, and 4 in RPBE), though two of those were only a Cu precursor's own decomposition. The count stayed at 13 until more of nitrogen's steps were added, which made it 14, but that came after these results had been seen, so the gain is no test. It grew the metal in just 2 of 12 more that had been set aside as poorer tests. It grew a conducting nitride in 2 of 10 that did, and only from 450 °C. Of 28 that gave an oxide, another nitride or nothing, it wrongly grew the conductor in 11 (4 with that crowding), and nothing in 14. With O₂ or O₃ as the only co-reactant, all 12 processes of Co, Cu, Ni and W really gave oxides, but it gave the metal in 7. It was off by a mean 122 K (23% of the absolute temperature; +89 K with its sign) in 11 lowest reported temperatures of growth, most of all on the nitrides, against 79 K for guessing their median. In 11 temperatures of decomposition, many only bounds and none on Cu or Ni, it was off by 264 K (51%; +264 K), or 135 K (26%; +84 K) with graphite, against 66 K. Those figures count as 650 °C the 2 that didn't grow below that, and the 7 that didn't decompose (1 with graphite)."], "members": [{"member": "Mo((CH3)3CN)2(N(CH3)2)2", "note": "None up to 923 K in RPBE. Perhaps lower in rev-vdW-DF2, r²SCAN+rVV10 and optB88-vdW. The precursor's carbon has no sink in the model's main runs, so any that stays shuts the face, and limits the growth by assumption. A lack of deposition by the precursor alone, or a window's upper end, is therefore no sign that it's stable. In the other limit, if its carbon can also become graphite with no barrier, which may be too easy, the precursor alone first goes on depositing at 550 °C in rev-vdW-DF2. Only bare C atoms and chains become graphite, so any other fragments can jam the face, and delay that by over 100 K. Near or below the simulated amounts of C*, DFT's layers rebuild the face or react, so their saturation is unsure, and a real face may go on reacting.", "rev-vdW-DF2": 323.0, "r²SCAN+rVV10": 323.0, "optB88-vdW": 323.0}, {"member": "Mo((CH3)3CN)2Cl2", "note": "Perhaps lower in rev-vdW-DF2, r²SCAN+rVV10, optB88-vdW and RPBE. The precursor's carbon has no sink in the model's main runs, so any that stays shuts the face, and limits the growth by assumption. A lack of deposition by the precursor alone, or a window's upper end, is therefore no sign that it's stable. In the other limit, if its carbon can also become graphite with no barrier, which may be too easy, the precursor alone first goes on depositing at 625 °C in rev-vdW-DF2. Only bare C atoms and chains become graphite, so any other fragments can jam the face, and delay that by over 100 K. Near or below the simulated amounts of C*, DFT's layers rebuild the face or react, so their saturation is unsure, and a real face may go on reacting.", "rev-vdW-DF2": 323.0, "r²SCAN+rVV10": 323.0, "optB88-vdW": 323.0, "RPBE": 323.0}, {"member": "Mo(N(CH3)2)4", "note": "Perhaps lower in rev-vdW-DF2, r²SCAN+rVV10, optB88-vdW and RPBE. The precursor's carbon has no sink in the model's main runs, so any that stays shuts the face, and limits the growth by assumption. A lack of deposition by the precursor alone, or a window's upper end, is therefore no sign that it's stable. In the other limit, if its carbon can also become graphite with no barrier, which may be too easy, the precursor alone first goes on depositing at 525 °C in rev-vdW-DF2. Only bare C atoms and chains become graphite, so any other fragments can jam the face, and delay that by over 100 K. Near or below the simulated amounts of C*, DFT's layers rebuild the face or react, so their saturation is unsure, and a real face may go on reacting.", "rev-vdW-DF2": 323.0, "r²SCAN+rVV10": 323.0, "optB88-vdW": 323.0, "RPBE": 323.0}, {"member": "Mo(acac)3", "note": "Perhaps lower in RPBE. With shared crowding, 373 K. As the precursor lands, a ligand already lets go of much of its hold on the metal, so its binding includes that, and its first barriers aren't those of the whole molecule. Whether a search finds such a form is partly chance, and can make similar precursors' binding differ by over 2 eV. The precursor's carbon has no sink in the model's main runs, so any that stays shuts the face, and limits the growth by assumption. A lack of deposition by the precursor alone, or a window's upper end, is therefore no sign that it's stable. In the other limit, if its carbon can also become graphite with no barrier, which may be too easy, the precursor alone first goes on depositing at 625 °C in rev-vdW-DF2. Only bare C atoms and chains become graphite, so any other fragments can jam the face, and delay that by over 100 K.", "rev-vdW-DF2": 348.0, "r²SCAN+rVV10": 423.0, "optB88-vdW": 348.0, "RPBE": 323.0}, {"member": "MoCp2Cl2", "note": "Perhaps lower in rev-vdW-DF2, r²SCAN+rVV10, optB88-vdW and RPBE. As the precursor lands, a ligand already lets go of much of its hold on the metal, so its binding includes that, and its first barriers aren't those of the whole molecule. Whether a search finds such a form is partly chance, and can make similar precursors' binding differ by over 2 eV. The precursor's carbon has no sink in the model's main runs, so any that stays shuts the face, and limits the growth by assumption. A lack of deposition by the precursor alone, or a window's upper end, is therefore no sign that it's stable. In the other limit, if its carbon can also become graphite with no barrier, which may be too easy, the precursor alone first goes on depositing at 400 °C in rev-vdW-DF2. Only bare C atoms and chains become graphite, so any other fragments can jam the face, and delay that by over 100 K.", "rev-vdW-DF2": 323.0, "r²SCAN+rVV10": 323.0, "optB88-vdW": 323.0, "RPBE": 323.0}, {"member": "MoO2(acac)2", "note": "Perhaps lower in rev-vdW-DF2, r²SCAN+rVV10, optB88-vdW and RPBE. The precursor's carbon has no sink in the model's main runs, so any that stays shuts the face, and limits the growth by assumption. A lack of deposition by the precursor alone, or a window's upper end, is therefore no sign that it's stable. In the other limit, if its carbon can also become graphite with no barrier, which may be too easy, the precursor alone first goes on depositing at 625 °C in rev-vdW-DF2. Only bare C atoms and chains become graphite, so any other fragments can jam the face, and delay that by over 100 K. Near or below the simulated amounts of C*, DFT's layers rebuild the face or react, so their saturation is unsure, and a real face may go on reacting.", "rev-vdW-DF2": 323.0, "r²SCAN+rVV10": 323.0, "optB88-vdW": 323.0, "RPBE": 323.0}], "agreement": {"margin": 25.0, "all methods but RPBE": {"on_each_member's_sign": {"agree": 6, "disagree": 0}, "on_each_pair's_order": {"agree": 0, "disagree": 0, "too_close_to_tell": 15}}, "all methods": {"on_each_member's_sign": {"agree": 6, "disagree": 0}, "on_each_pair's_order": {"agree": 0, "disagree": 0, "too_close_to_tell": 15}}, "r²SCAN+rVV10 against rev-vdW-DF2": {"on_each_member's_sign": {"agree": 6, "disagree": 0}, "on_each_pair's_order": {"agree": 0, "disagree": 0, "too_close_to_tell": 15}, "mean_difference": 12.5, "mean_absolute_difference_as_percent_of_the_mean_size": 3.8, "mean_absolute_difference_in_changes_between_members_as_percent_of_their_mean_size": null}, "optB88-vdW against rev-vdW-DF2": {"on_each_member's_sign": {"agree": 6, "disagree": 0}, "on_each_pair's_order": {"agree": 0, "disagree": 0, "too_close_to_tell": 15}, "mean_difference": 0.0, "mean_absolute_difference_as_percent_of_the_mean_size": 0.0, "mean_absolute_difference_in_changes_between_members_as_percent_of_their_mean_size": null}, "RPBE against rev-vdW-DF2": {"on_each_member's_sign": {"agree": 5, "disagree": 0}, "on_each_pair's_order": {"agree": 0, "disagree": 0, "too_close_to_tell": 10}, "mean_difference": -5.0, "mean_absolute_difference_as_percent_of_the_mean_size": 1.5, "mean_absolute_difference_in_changes_between_members_as_percent_of_their_mean_size": null}}}, {"quantity": "the lowest temperature at which the precursor by itself goes on depositing if its carbon can also become graphite with no barrier, in K", "methods_and_checks": ["Our own mean-field simulations of thermal ALD on one face of the film, every 25 °C from 50 to 650 °C, with rate constants from plane-wave DFT: rev-vdW-DF2's structures and vibrations, and each functional's single points. Doses are 10 Pa of the precursor for 2 s and 100 Pa of each co-reactant for 10 s. optB88-vdW is close kin to rev-vdW-DF2, and RPBE has no dispersion, which can give a molecule a false barrier to landing. The model has only the film's own surface and buries free carbon only where a quantity says so, so it can miss the decomposition that ends a real window. It assumes that by-products never return, so that an uphill cycle can run, that a dose of Si or B limits itself, and that just one layer of a compound film can react in a cycle, and mixes freely. It also assumes that H and a co-reactant's own species don't crowd the precursor's, though in DFT's layers they do. Many windows rest on that, so a note gives rev-vdW-DF2's value with shared crowding where it differs. Each cycle has its own list of steps, whose choice can change a carbon-bearing precursor's growth hundreds of times, and decide whether there is any. A full layer can jam, since a step's products need their whole size in it, which can give a false lack of growth. Growth can be very sensitive to those sizes: making one residue 7% smaller cut one cycle's a hundredfold, and giving fragments that differ only in H their own sizes, in place of one, moved some onsets by over 200 K, in several functionals alike. Growth counts as the film's where it's near its composition, the precursor doesn't go on depositing with its residues, and no one foreign solid stays favoured, with over one atom a nm² of its foreign elements on the face, through all the doses (in unlimited growth, the precursor's) of the last cycle, or of most of the last ones where they swing. One usually is after some dose, so a real film may be impure. Growth doesn't count as self-limited where a longer dose of the precursor, or of a co-reactant with Al or Zn, was found to raise the deposit steeply, to several layers. All four functionals put every checked deposition from a halide, a carbonyl or RuO4 too far uphill, by about half of its enthalpy's mean size, so a lack of growth, or etching, may be false even where they agree. This model missed our pass mark against published processes (70% of each outcome right, and temperatures within 50 K, better than guessing their median and 75% in order). So did an earlier version, whose cases guided its changes. It ran at its own doses, on flat faces, and is fitted to no case, but wasn't built blind to any. Growth counted, self-limited or not, at any temperature that the paper tried, unless one foreign solid stayed favoured. The figures are rev-vdW-DF2's. Its new cases are too few for a pass. Of 6 processes that grew the metal, it grew it in 3, but all of those are just old cases with one more dose. In 6 that grew an oxide or a nitride, it grew no metal, but nothing else either. For 7 precursors, its temperatures of decomposition were a mean 219 K from the published ones (42% of the absolute temperature; +162 K with its sign), or 120 K (23%; +40 K) if their carbon can become graphite, against 85 K for guessing their median. Many of the published ones are only upper bounds, and one is disputed. On the old cases, which are no test of the changes, it grew the metal in 19 of the 24 that did (RPBE in 4, and rev-vdW-DF2 in 2 if every adsorbate crowds every other), and wrongly in 3 of the 11 that didn't. It was off by 78 K (16%; +58 K) in 18 lowest reported temperatures of growth, against 47 K for guessing, and by 267 K (50%; +255 K) in 8 of decomposition, or 126 K (24%; +37 K) with graphite, against 86 K. Temperatures outside 50 to 650 °C count as those ends, and without graphite 9 of the 15 precursors didn't decompose below 650 °C. Most of the processes that grew the metal burn the ligands of Ru, Rh or Ir, and none confirms the model's growth from a chloride, or of a silicide or an aluminide. The model also missed our pass mark on published processes for Co, Cu, Ni, Pt, W and four nitrides, with no silicide or aluminide among them. They were listed beforehand, but the model was then changed after runs on closely related cycles, and a few weren't calculated. In rev-vdW-DF2 it grew the metal in 13 of 15 that did (7 if every adsorbate crowds every other, and 4 in RPBE), though two of those were only a Cu precursor's own decomposition. The count stayed at 13 until more of nitrogen's steps were added, which made it 14, but that came after these results had been seen, so the gain is no test. It grew the metal in just 2 of 12 more that had been set aside as poorer tests. It grew a conducting nitride in 2 of 10 that did, and only from 450 °C. Of 28 that gave an oxide, another nitride or nothing, it wrongly grew the conductor in 11 (4 with that crowding), and nothing in 14. With O₂ or O₃ as the only co-reactant, all 12 processes of Co, Cu, Ni and W really gave oxides, but it gave the metal in 7. It was off by a mean 122 K (23% of the absolute temperature; +89 K with its sign) in 11 lowest reported temperatures of growth, most of all on the nitrides, against 79 K for guessing their median. In 11 temperatures of decomposition, many only bounds and none on Cu or Ni, it was off by 264 K (51%; +264 K), or 135 K (26%; +84 K) with graphite, against 66 K. Those figures count as 650 °C the 2 that didn't grow below that, and the 7 that didn't decompose (1 with graphite)."], "members": [{"member": "Mo((CH3)3CN)2(N(CH3)2)2", "note": "No temperature can be given in RPBE. The precursor's carbon has no sink in the model's main runs, so any that stays shuts the face, and limits the growth by assumption. A lack of deposition by the precursor alone, or a window's upper end, is therefore no sign that it's stable. In the other limit, if its carbon can also become graphite with no barrier, which may be too easy, the precursor alone first goes on depositing at 550 °C in rev-vdW-DF2. Only bare C atoms and chains become graphite, so any other fragments can jam the face, and delay that by over 100 K. Near or below the simulated amounts of C*, DFT's layers rebuild the face or react, so their saturation is unsure, and a real face may go on reacting.", "rev-vdW-DF2": 823.0, "r²SCAN+rVV10": 873.0, "optB88-vdW": 823.0}, {"member": "Mo((CH3)3CN)2Cl2", "note": "No temperature can be given in RPBE. With shared crowding, none. The precursor's carbon has no sink in the model's main runs, so any that stays shuts the face, and limits the growth by assumption. A lack of deposition by the precursor alone, or a window's upper end, is therefore no sign that it's stable. In the other limit, if its carbon can also become graphite with no barrier, which may be too easy, the precursor alone first goes on depositing at 625 °C in rev-vdW-DF2. Only bare C atoms and chains become graphite, so any other fragments can jam the face, and delay that by over 100 K. Near or below the simulated amounts of C*, DFT's layers rebuild the face or react, so their saturation is unsure, and a real face may go on reacting.", "rev-vdW-DF2": 898.0, "r²SCAN+rVV10": 873.0, "optB88-vdW": 898.0}, {"member": "Mo(N(CH3)2)4", "note": "No temperature can be given in RPBE. The precursor's carbon has no sink in the model's main runs, so any that stays shuts the face, and limits the growth by assumption. A lack of deposition by the precursor alone, or a window's upper end, is therefore no sign that it's stable. In the other limit, if its carbon can also become graphite with no barrier, which may be too easy, the precursor alone first goes on depositing at 525 °C in rev-vdW-DF2. Only bare C atoms and chains become graphite, so any other fragments can jam the face, and delay that by over 100 K. Near or below the simulated amounts of C*, DFT's layers rebuild the face or react, so their saturation is unsure, and a real face may go on reacting.", "rev-vdW-DF2": 798.0, "r²SCAN+rVV10": 848.0, "optB88-vdW": 798.0}, {"member": "Mo(acac)3", "note": "No temperature can be given in r²SCAN+rVV10 and RPBE. As the precursor lands, a ligand already lets go of much of its hold on the metal, so its binding includes that, and its first barriers aren't those of the whole molecule. Whether a search finds such a form is partly chance, and can make similar precursors' binding differ by over 2 eV. The precursor's carbon has no sink in the model's main runs, so any that stays shuts the face, and limits the growth by assumption. A lack of deposition by the precursor alone, or a window's upper end, is therefore no sign that it's stable. In the other limit, if its carbon can also become graphite with no barrier, which may be too easy, the precursor alone first goes on depositing at 625 °C in rev-vdW-DF2. Only bare C atoms and chains become graphite, so any other fragments can jam the face, and delay that by over 100 K.", "rev-vdW-DF2": 898.0, "optB88-vdW": 898.0}, {"member": "MoCp2Cl2", "note": "As the precursor lands, a ligand already lets go of much of its hold on the metal, so its binding includes that, and its first barriers aren't those of the whole molecule. Whether a search finds such a form is partly chance, and can make similar precursors' binding differ by over 2 eV. The precursor's carbon has no sink in the model's main runs, so any that stays shuts the face, and limits the growth by assumption. A lack of deposition by the precursor alone, or a window's upper end, is therefore no sign that it's stable. In the other limit, if its carbon can also become graphite with no barrier, which may be too easy, the precursor alone first goes on depositing at 400 °C in rev-vdW-DF2. Only bare C atoms and chains become graphite, so any other fragments can jam the face, and delay that by over 100 K.", "rev-vdW-DF2": 673.0, "r²SCAN+rVV10": 548.0, "optB88-vdW": 673.0, "RPBE": 698.0}, {"member": "MoO2(acac)2", "note": "No temperature can be given in r²SCAN+rVV10 and RPBE. The precursor's carbon has no sink in the model's main runs, so any that stays shuts the face, and limits the growth by assumption. A lack of deposition by the precursor alone, or a window's upper end, is therefore no sign that it's stable. In the other limit, if its carbon can also become graphite with no barrier, which may be too easy, the precursor alone first goes on depositing at 625 °C in rev-vdW-DF2. Only bare C atoms and chains become graphite, so any other fragments can jam the face, and delay that by over 100 K. Near or below the simulated amounts of C*, DFT's layers rebuild the face or react, so their saturation is unsure, and a real face may go on reacting.", "rev-vdW-DF2": 898.0, "optB88-vdW": 898.0}], "agreement": {"margin": 25.0, "all methods but RPBE": {"on_each_member's_sign": {"agree": 6, "disagree": 0}, "on_each_pair's_order": {"agree": 9, "disagree": 0, "too_close_to_tell": 6}}, "all methods": {"on_each_member's_sign": {"agree": 6, "disagree": 0}, "on_each_pair's_order": {"agree": 9, "disagree": 0, "too_close_to_tell": 6}}, "optB88-vdW against rev-vdW-DF2": {"on_each_member's_sign": {"agree": 6, "disagree": 0}, "on_each_pair's_order": {"agree": 11, "disagree": 0, "too_close_to_tell": 4}, "mean_difference": 0.0, "mean_absolute_difference_as_percent_of_the_mean_size": 0.0, "mean_absolute_difference_in_changes_between_members_as_percent_of_their_mean_size": 0.0}, "r²SCAN+rVV10 against rev-vdW-DF2": {"on_each_member's_sign": {"agree": 4, "disagree": 0}, "on_each_pair's_order": {"agree": 3, "disagree": 0, "too_close_to_tell": 3}, "mean_difference": -12.5, "mean_absolute_difference_as_percent_of_the_mean_size": 7.8, "mean_absolute_difference_in_changes_between_members_as_percent_of_their_mean_size": 85.7}}}, {"quantity": "the width of the film's window of self-limited growth up to 400 °C, in K (25 for each temperature in it)", "methods_and_checks": ["Our own mean-field simulations of thermal ALD on one face of the film, every 25 °C from 50 to 650 °C, with rate constants from plane-wave DFT: rev-vdW-DF2's structures and vibrations, and each functional's single points. Doses are 10 Pa of the precursor for 2 s and 100 Pa of each co-reactant for 10 s. optB88-vdW is close kin to rev-vdW-DF2, and RPBE has no dispersion, which can give a molecule a false barrier to landing. The model has only the film's own surface and buries free carbon only where a quantity says so, so it can miss the decomposition that ends a real window. It assumes that by-products never return, so that an uphill cycle can run, that a dose of Si or B limits itself, and that just one layer of a compound film can react in a cycle, and mixes freely. It also assumes that H and a co-reactant's own species don't crowd the precursor's, though in DFT's layers they do. Many windows rest on that, so a note gives rev-vdW-DF2's value with shared crowding where it differs. Each cycle has its own list of steps, whose choice can change a carbon-bearing precursor's growth hundreds of times, and decide whether there is any. A full layer can jam, since a step's products need their whole size in it, which can give a false lack of growth. Growth can be very sensitive to those sizes: making one residue 7% smaller cut one cycle's a hundredfold, and giving fragments that differ only in H their own sizes, in place of one, moved some onsets by over 200 K, in several functionals alike. Growth counts as the film's where it's near its composition, the precursor doesn't go on depositing with its residues, and no one foreign solid stays favoured, with over one atom a nm² of its foreign elements on the face, through all the doses (in unlimited growth, the precursor's) of the last cycle, or of most of the last ones where they swing. One usually is after some dose, so a real film may be impure. Growth doesn't count as self-limited where a longer dose of the precursor, or of a co-reactant with Al or Zn, was found to raise the deposit steeply, to several layers. All four functionals put every checked deposition from a halide, a carbonyl or RuO4 too far uphill, by about half of its enthalpy's mean size, so a lack of growth, or etching, may be false even where they agree. This model missed our pass mark against published processes (70% of each outcome right, and temperatures within 50 K, better than guessing their median and 75% in order). So did an earlier version, whose cases guided its changes. It ran at its own doses, on flat faces, and is fitted to no case, but wasn't built blind to any. Growth counted, self-limited or not, at any temperature that the paper tried, unless one foreign solid stayed favoured. The figures are rev-vdW-DF2's. Its new cases are too few for a pass. Of 6 processes that grew the metal, it grew it in 3, but all of those are just old cases with one more dose. In 6 that grew an oxide or a nitride, it grew no metal, but nothing else either. For 7 precursors, its temperatures of decomposition were a mean 219 K from the published ones (42% of the absolute temperature; +162 K with its sign), or 120 K (23%; +40 K) if their carbon can become graphite, against 85 K for guessing their median. Many of the published ones are only upper bounds, and one is disputed. On the old cases, which are no test of the changes, it grew the metal in 19 of the 24 that did (RPBE in 4, and rev-vdW-DF2 in 2 if every adsorbate crowds every other), and wrongly in 3 of the 11 that didn't. It was off by 78 K (16%; +58 K) in 18 lowest reported temperatures of growth, against 47 K for guessing, and by 267 K (50%; +255 K) in 8 of decomposition, or 126 K (24%; +37 K) with graphite, against 86 K. Temperatures outside 50 to 650 °C count as those ends, and without graphite 9 of the 15 precursors didn't decompose below 650 °C. Most of the processes that grew the metal burn the ligands of Ru, Rh or Ir, and none confirms the model's growth from a chloride, or of a silicide or an aluminide. The model also missed our pass mark on published processes for Co, Cu, Ni, Pt, W and four nitrides, with no silicide or aluminide among them. They were listed beforehand, but the model was then changed after runs on closely related cycles, and a few weren't calculated. In rev-vdW-DF2 it grew the metal in 13 of 15 that did (7 if every adsorbate crowds every other, and 4 in RPBE), though two of those were only a Cu precursor's own decomposition. The count stayed at 13 until more of nitrogen's steps were added, which made it 14, but that came after these results had been seen, so the gain is no test. It grew the metal in just 2 of 12 more that had been set aside as poorer tests. It grew a conducting nitride in 2 of 10 that did, and only from 450 °C. Of 28 that gave an oxide, another nitride or nothing, it wrongly grew the conductor in 11 (4 with that crowding), and nothing in 14. With O₂ or O₃ as the only co-reactant, all 12 processes of Co, Cu, Ni and W really gave oxides, but it gave the metal in 7. It was off by a mean 122 K (23% of the absolute temperature; +89 K with its sign) in 11 lowest reported temperatures of growth, most of all on the nitrides, against 79 K for guessing their median. In 11 temperatures of decomposition, many only bounds and none on Cu or Ni, it was off by 264 K (51%; +264 K), or 135 K (26%; +84 K) with graphite, against 66 K. Those figures count as 650 °C the 2 that didn't grow below that, and the 7 that didn't decompose (1 with graphite)."], "members": [{"member": "Mo((CH3)3CN)2(N(CH3)2)2", "note": "The precursor's carbon has no sink in the model's main runs, so any that stays shuts the face, and limits the growth by assumption. A lack of deposition by the precursor alone, or a window's upper end, is therefore no sign that it's stable. In the other limit, if its carbon can also become graphite with no barrier, which may be too easy, the precursor alone first goes on depositing at 550 °C in rev-vdW-DF2. Only bare C atoms and chains become graphite, so any other fragments can jam the face, and delay that by over 100 K. Near or below the simulated amounts of C*, DFT's layers rebuild the face or react, so their saturation is unsure, and a real face may go on reacting.", "rev-vdW-DF2": 0.0, "r²SCAN+rVV10": 0.0, "optB88-vdW": 0.0, "RPBE": 0.0}, {"member": "Mo((CH3)3CN)2Cl2", "note": "The precursor's carbon has no sink in the model's main runs, so any that stays shuts the face, and limits the growth by assumption. A lack of deposition by the precursor alone, or a window's upper end, is therefore no sign that it's stable. In the other limit, if its carbon can also become graphite with no barrier, which may be too easy, the precursor alone first goes on depositing at 625 °C in rev-vdW-DF2. Only bare C atoms and chains become graphite, so any other fragments can jam the face, and delay that by over 100 K. Near or below the simulated amounts of C*, DFT's layers rebuild the face or react, so their saturation is unsure, and a real face may go on reacting.", "rev-vdW-DF2": 0.0, "r²SCAN+rVV10": 0.0, "optB88-vdW": 0.0, "RPBE": 0.0}, {"member": "Mo(N(CH3)2)4", "note": "The precursor's carbon has no sink in the model's main runs, so any that stays shuts the face, and limits the growth by assumption. A lack of deposition by the precursor alone, or a window's upper end, is therefore no sign that it's stable. In the other limit, if its carbon can also become graphite with no barrier, which may be too easy, the precursor alone first goes on depositing at 525 °C in rev-vdW-DF2. Only bare C atoms and chains become graphite, so any other fragments can jam the face, and delay that by over 100 K. Near or below the simulated amounts of C*, DFT's layers rebuild the face or react, so their saturation is unsure, and a real face may go on reacting.", "rev-vdW-DF2": 0.0, "r²SCAN+rVV10": 0.0, "optB88-vdW": 0.0, "RPBE": 0.0}, {"member": "Mo(acac)3", "note": "As the precursor lands, a ligand already lets go of much of its hold on the metal, so its binding includes that, and its first barriers aren't those of the whole molecule. Whether a search finds such a form is partly chance, and can make similar precursors' binding differ by over 2 eV. The precursor's carbon has no sink in the model's main runs, so any that stays shuts the face, and limits the growth by assumption. A lack of deposition by the precursor alone, or a window's upper end, is therefore no sign that it's stable. In the other limit, if its carbon can also become graphite with no barrier, which may be too easy, the precursor alone first goes on depositing at 625 °C in rev-vdW-DF2. Only bare C atoms and chains become graphite, so any other fragments can jam the face, and delay that by over 100 K.", "rev-vdW-DF2": 0.0, "r²SCAN+rVV10": 0.0, "optB88-vdW": 0.0, "RPBE": 0.0}, {"member": "MoBr4", "note": "Near or below the simulated amounts of C*, DFT's layers rebuild the face or react, so their saturation is unsure, and a real face may go on reacting.", "rev-vdW-DF2": 0.0, "r²SCAN+rVV10": 0.0, "optB88-vdW": 0.0, "RPBE": 0.0}, {"member": "MoCl4", "note": "Near or below the simulated amounts of C*, DFT's layers rebuild the face or react, so their saturation is unsure, and a real face may go on reacting.", "rev-vdW-DF2": 0.0, "r²SCAN+rVV10": 0.0, "optB88-vdW": 0.0, "RPBE": 0.0}, {"member": "MoCl5", "note": "MoCl4 leaves as fast as its vapour pressure in the model allows at 50 °C in optB88-vdW. That rate is an upper bound, and the pressure can be several powers of ten off, so any etching, onset or end of growth there is unsure. Near or below the simulated amounts of C*, DFT's layers rebuild the face or react, so their saturation is unsure, and a real face may go on reacting.", "rev-vdW-DF2": 0.0, "r²SCAN+rVV10": 0.0, "optB88-vdW": 0.0, "RPBE": 0.0}, {"member": "MoCp2Cl2", "note": "As the precursor lands, a ligand already lets go of much of its hold on the metal, so its binding includes that, and its first barriers aren't those of the whole molecule. Whether a search finds such a form is partly chance, and can make similar precursors' binding differ by over 2 eV. The precursor's carbon has no sink in the model's main runs, so any that stays shuts the face, and limits the growth by assumption. A lack of deposition by the precursor alone, or a window's upper end, is therefore no sign that it's stable. In the other limit, if its carbon can also become graphite with no barrier, which may be too easy, the precursor alone first goes on depositing at 400 °C in rev-vdW-DF2. Only bare C atoms and chains become graphite, so any other fragments can jam the face, and delay that by over 100 K.", "rev-vdW-DF2": 0.0, "r²SCAN+rVV10": 0.0, "optB88-vdW": 0.0, "RPBE": 0.0}, {"member": "MoF5", "note": "MoF4 leaves as fast as its vapour pressure in the model allows at 100 °C in rev-vdW-DF2; 175 to 225 °C in r²SCAN+rVV10; 150 to 175 °C in optB88-vdW. That rate is an upper bound, and the pressure can be several powers of ten off, so any etching, onset or end of growth there is unsure.", "rev-vdW-DF2": 0.0, "r²SCAN+rVV10": 0.0, "optB88-vdW": 0.0, "RPBE": 0.0}, {"member": "MoF6", "note": "MoF5 leaves as fast as its vapour pressure in the model allows at 50 °C in r²SCAN+rVV10. That rate is an upper bound, and the pressure can be several powers of ten off, so any etching, onset or end of growth there is unsure.", "rev-vdW-DF2": 0.0, "r²SCAN+rVV10": 0.0, "optB88-vdW": 0.0, "RPBE": 0.0}, {"member": "MoI4", "note": "MoI3 leaves as fast as its vapour pressure in the model allows at 400 to 425 °C in rev-vdW-DF2; 425 to 525 °C in r²SCAN+rVV10; 425 to 450 °C in optB88-vdW. That rate is an upper bound, and the pressure can be several powers of ten off, so any etching, onset or end of growth there is unsure. In rev-vdW-DF2 MoI4's dose is over 10,000 times its vapour pressure at 50 to 75 °C, so it would probably just condense there. The model doesn't let it, so any growth there may be false. Near or below the simulated amounts of C*, DFT's layers rebuild the face or react, so their saturation is unsure, and a real face may go on reacting.", "rev-vdW-DF2": 0.0, "r²SCAN+rVV10": 0.0, "optB88-vdW": 0.0, "RPBE": 0.0}, {"member": "MoO2(acac)2", "note": "The precursor's carbon has no sink in the model's main runs, so any that stays shuts the face, and limits the growth by assumption. A lack of deposition by the precursor alone, or a window's upper end, is therefore no sign that it's stable. In the other limit, if its carbon can also become graphite with no barrier, which may be too easy, the precursor alone first goes on depositing at 625 °C in rev-vdW-DF2. Only bare C atoms and chains become graphite, so any other fragments can jam the face, and delay that by over 100 K. Near or below the simulated amounts of C*, DFT's layers rebuild the face or react, so their saturation is unsure, and a real face may go on reacting.", "rev-vdW-DF2": 0.0, "r²SCAN+rVV10": 0.0, "optB88-vdW": 0.0, "RPBE": 0.0}, {"member": "MoO2Br2", "note": "SiO leaves as fast as its vapour pressure in the model allows at 550 to 650 °C in rev-vdW-DF2; 550 to 650 °C in optB88-vdW; 425 °C in RPBE. That rate is an upper bound, and the pressure can be several powers of ten off, so any etching, onset or end of growth there is unsure. Near or below the simulated amounts of C* and O*, DFT's layers rebuild the face or react, so their saturation is unsure, and a real face may go on reacting.", "rev-vdW-DF2": 0.0, "r²SCAN+rVV10": 0.0, "optB88-vdW": 0.0, "RPBE": 0.0}, {"member": "MoO2Cl2", "note": "MoO2Cl or SiO leaves as fast as its vapour pressure in the model allows at 550 to 650 °C in rev-vdW-DF2; 475 to 500 and 550 to 650 °C in optB88-vdW; 425 °C in RPBE. That rate is an upper bound, and the pressure can be several powers of ten off, so any etching, onset or end of growth there is unsure. Near or below the simulated amounts of C* and O*, DFT's layers rebuild the face or react, so their saturation is unsure, and a real face may go on reacting.", "rev-vdW-DF2": 0.0, "r²SCAN+rVV10": 0.0, "optB88-vdW": 0.0, "RPBE": 0.0}, {"member": "MoO2F2", "note": "MoO2F or SiO leaves as fast as its vapour pressure in the model allows at 475 to 625 °C in rev-vdW-DF2; 525 to 575 °C in r²SCAN+rVV10; 500 to 650 °C in optB88-vdW; 425 to 475 °C in RPBE. That rate is an upper bound, and the pressure can be several powers of ten off, so any etching, onset or end of growth there is unsure. Near or below the simulated amounts of C* and O*, DFT's layers rebuild the face or react, so their saturation is unsure, and a real face may go on reacting.", "rev-vdW-DF2": 0.0, "r²SCAN+rVV10": 0.0, "optB88-vdW": 0.0, "RPBE": 0.0}, {"member": "MoO2I2", "note": "SiO leaves as fast as its vapour pressure in the model allows at 550 to 650 °C in rev-vdW-DF2; 550 to 650 °C in optB88-vdW; 425 to 475 °C in RPBE. That rate is an upper bound, and the pressure can be several powers of ten off, so any etching, onset or end of growth there is unsure. In rev-vdW-DF2 MoO2I2's dose is over 10,000 times its vapour pressure at 50 to 75 °C, so it would probably just condense there. The model doesn't let it, so any growth there may be false. Near or below the simulated amounts of C* and O*, DFT's layers rebuild the face or react, so their saturation is unsure, and a real face may go on reacting.", "rev-vdW-DF2": 0.0, "r²SCAN+rVV10": 0.0, "optB88-vdW": 0.0, "RPBE": 0.0}, {"member": "MoOCl3", "note": "MoCl3 or MoCl4 or MoOCl2 leaves as fast as its vapour pressure in the model allows at 50 to 150 and 350 to 375 °C in optB88-vdW. That rate is an upper bound, and the pressure can be several powers of ten off, so any etching, onset or end of growth there is unsure. At 350 °C in rev-vdW-DF2; 375 °C in optB88-vdW the cycles don't settle, but swing, and their mean is given. Such swings need the model's uniform layer, and may not be real. Near or below the simulated amounts of C*, DFT's layers rebuild the face or react, so their saturation is unsure, and a real face may go on reacting.", "rev-vdW-DF2": 0.0, "r²SCAN+rVV10": 0.0, "optB88-vdW": 0.0, "RPBE": 0.0}, {"member": "MoOCl4", "note": "SiO leaves as fast as its vapour pressure in the model allows at 550 to 650 °C in rev-vdW-DF2; 550 to 650 °C in optB88-vdW. That rate is an upper bound, and the pressure can be several powers of ten off, so any etching, onset or end of growth there is unsure. Near or below the simulated amounts of C* and O*, DFT's layers rebuild the face or react, so their saturation is unsure, and a real face may go on reacting.", "rev-vdW-DF2": 0.0, "r²SCAN+rVV10": 0.0, "optB88-vdW": 0.0, "RPBE": 0.0}, {"member": "MoOF4", "note": "MoF5 leaves as fast as its vapour pressure in the model allows at 50 °C in r²SCAN+rVV10. That rate is an upper bound, and the pressure can be several powers of ten off, so any etching, onset or end of growth there is unsure. Near or below the simulated amounts of C*, DFT's layers rebuild the face or react, so their saturation is unsure, and a real face may go on reacting.", "rev-vdW-DF2": 0.0, "r²SCAN+rVV10": 0.0, "optB88-vdW": 0.0, "RPBE": 0.0}], "agreement": {"margin": 25.0, "all methods but RPBE": {"on_each_member's_sign": {"agree": 0, "disagree": 0, "too_close_to_tell": 19}, "on_each_pair's_order": {"agree": 0, "disagree": 0, "too_close_to_tell": 171}}, "all methods": {"on_each_member's_sign": {"agree": 0, "disagree": 0, "too_close_to_tell": 19}, "on_each_pair's_order": {"agree": 0, "disagree": 0, "too_close_to_tell": 171}}, "r²SCAN+rVV10 against rev-vdW-DF2": {"on_each_member's_sign": {"agree": 0, "disagree": 0, "too_close_to_tell": 19}, "on_each_pair's_order": {"agree": 0, "disagree": 0, "too_close_to_tell": 171}, "mean_difference": 0.0, "mean_absolute_difference_as_percent_of_the_mean_size": null, "mean_absolute_difference_in_changes_between_members_as_percent_of_their_mean_size": null}, "optB88-vdW against rev-vdW-DF2": {"on_each_member's_sign": {"agree": 0, "disagree": 0, "too_close_to_tell": 19}, "on_each_pair's_order": {"agree": 0, "disagree": 0, "too_close_to_tell": 171}, "mean_difference": 0.0, "mean_absolute_difference_as_percent_of_the_mean_size": null, "mean_absolute_difference_in_changes_between_members_as_percent_of_their_mean_size": null}, "RPBE against rev-vdW-DF2": {"on_each_member's_sign": {"agree": 0, "disagree": 0, "too_close_to_tell": 19}, "on_each_pair's_order": {"agree": 0, "disagree": 0, "too_close_to_tell": 171}, "mean_difference": 0.0, "mean_absolute_difference_as_percent_of_the_mean_size": null, "mean_absolute_difference_in_changes_between_members_as_percent_of_their_mean_size": null}}}]}